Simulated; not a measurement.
{"reaction": "MoCl5 + Si2H6 → Mo(SiH3)Cl4 + SiH3Cl", "what": "Silylation in the gas: Cl on Mo changes places with SiH3 on the Si of Si2H6.", "about": "One reaction of two uncharged molecules in the gas. The first is a precursor for atomic layer or chemical vapour deposition, a fragment of one or the product of its earlier exchanges, and the other a co-reactant, etchant, by-product or radical that it may meet. Such reactions run where doses overlap, and are only analogues of those on a surface. The reaction was listed by rule, so the same pair may react faster in another way, and its molecules may never have been made. Each is taken as a monomer, though some, such as BH3 and many of Al's, dimerise. Formulas show which atoms are joined, and no multiple bonds.", "method": {"program": "PySCF 2.15.1, in Gaussian basis sets with density fitting. Elements beyond Kr have scalar-relativistic core potentials, and lighter ones no relativity.", "search": "The learned potential OrbMol-v2 searched each molecule's shapes, conformers and spins. It sought the path from random guesses with the bonds half made, and by drawing the free molecules together, and followed each saddle down on both sides. Isomers of one complex are taken to interconvert freely.", "structures": "The lowest few forms of each molecule and the lowest path's saddles were relaxed in ωB97X-D3(BJ), in def2-TZVP with def2-SVP on C and H. So were that path's intermediates, and the reactants' complex and the deepest one where the potential binds them by over 34 kJ/mol, in one whole spin. That functional also gave the harmonic vibrations (by finite differences), the dipoles, the Mayer bond orders and the Hirshfeld charges, whose free atoms are spherical, spin-restricted Hartree–Fock ones. A structure that is marked as repeated is ωB97X-V's instead, as are its vibrations.", "energies": "Single points on those structures in def2-TZVPD, with no counterpoise correction. ωB97M-V is the main method, and each molecule has the spin that is lowest in it. Open shells are unrestricted, and so is a singlet saddle, pair's complex or molecule with a partly filled d shell, where ωB97X-D3(BJ) finds that lower. Those states were tested for stability only in that functional, from which the others start. The d⁰ molecules of Cr, Ru and Os were tested too, unless a doubt says otherwise, but are taken as open shells only where all four functionals prefer that by 8 kJ/mol or more, since exact exchange favours it. Other singlet molecules are restricted and untested. r²SCAN has no exact exchange, and usually puts barriers too low. Spin–orbit coupling is left out, but for the levels of free O, OH and halogen atoms, which are from separate first-order PBE0 runs in our DFT code.", "CCSD(T)": "On restricted Hartree–Fock orbitals with a frozen core, in def2-TZVPP, plus MP2's change on going to def2-QZVPP. It isn't extrapolated to a complete basis. Transition metals' outer s and p shells, and the d shells of Ga to Br and In to I, are correlated in these valence bases with no counterpoise correction, which overbinds their saddles and complexes (by up to 26 kJ/mol, or 39%, in a few tests in MP2).", "thermal_terms": "Ideal gases at 1 bar, of rigid rotors with unscaled harmonic vibrations, each in one conformer. The entropy of modes under about 100 cm⁻¹ is damped by Grimme's formula. All the methods share these terms."}, "known_errors": ["Against measurements on small molecules, ωB97M-V missed three of our five marks. Its reaction enthalpies are off by 7 kJ/mol on average (8%) in 27 cases with no transition metal, which passed, and by 20 (24%) in 14 with one, which missed. Its 16 rates of abstraction are off threefold on average, which passed. Its 12 other rates are off twentyfold, and their changes between like cases by 106%, which missed. The worst are its only two of transition metals: Ti(NMe2)4 with NH3 is ten million times too slow, for no known reason, and Fe(CO)4 with H2, which changes spin, 20,000 times too fast. Its 20 activation energies are off by 7 kJ/mol (42%), which missed. In that order CCSD(T), which lacks that Ti case, is off by 6%, 16%, elevenfold, eightfold and 21%. Four more cases have no calculated rate. Nearly all the rates are of silanes and germanes, and none is of Mo, W, Ru, Rh or Ir, nor of an exchange between centres, a silylation, an addition to an oxo or a transfer of O.", "In 47 random cases with a rate, most of them small, a separate search from other random starts gave one over ten times higher in 1 (2%), by 300,000 times, and over ten times lower in 2.", "DFT refines only the potential's lowest saddle for a stage, unless that fails. "], "molecules": {"MoCl5": {"spin": "doublet", "reacting_bonds": ["Mo–Cl 2.28 Å, order 1.13"], "charges_e": ["Mo +0.65"], "dipole_D": 1.23, "symmetry_number": 2}, "Si2H6": {"spin": "singlet", "reacting_bonds": ["Si–Si 2.33 Å, order 0.95"], "charges_e": ["Si +0.20"], "dipole_D": 0.0, "symmetry_number": 6}, "Mo(SiH3)Cl4": {"spin": "doublet", "reacting_bonds": ["Mo–Si 2.55 Å, order 0.88"], "charges_e": ["Mo +0.54"], "dipole_D": 1.53, "symmetry_number": 1}, "SiH3Cl": {"spin": "singlet", "reacting_bonds": ["Si–Cl 2.05 Å, order 1.13"], "charges_e": ["Si +0.34"], "dipole_D": 1.34, "symmetry_number": 3}}, "reaction_enthalpy_at_298_K_kJ_mol": {"ωB97M-V": -73.5, "PW6B95-D3(BJ)": -55.6, "PBE0-D3(BJ)": -50.2, "r²SCAN-D4": -33.1, "CCSD(T)": -58.1, "range": "40.4 kJ/mol, 75% of their mean size", "signs": "agree"}, "of_which_zero_point_kJ_mol": 3.4, "reaction_entropy_at_298_K_J_mol_K": 9.7, "ωB97M-V_reaction_free_energy_at_1_bar_kJ_mol": {"100 °C": -76.8, "200 °C": -77.2, "300 °C": -77.5, "400 °C": -77.6}, "paths": [{"whole_spin": "doublet", "tries": 192, "path": "The lowest found, which DFT didn't confirm whole, so it has no rate. A lower one may exist.", "stages": [{"repeated": "So it was repeated in ωB97X-V, which gave any structure and vibrations here.", "no_saddle_in_DFT": "The potential has one between the reactants' complex and the products' complex. DFT converged one from it, but its descents didn't reach those minima.", "electronic_energy_of_the_potentials_saddle_over_the_free_reactants_kJ_mol": {"ωB97M-V": 57.6, "PW6B95-D3(BJ)": 43.1, "PBE0-D3(BJ)": 44.0, "r²SCAN-D4": 50.6, "range": "14.5 kJ/mol, 30% of their mean size", "signs": "agree"}}]}], "run_times": ["search over shapes, conformers and spins, with the learned potential OrbMol-v2, 4 runs (5 to 9 atoms): 12 to 27 s each on 4 vCPUs (AMD EPYC, Intel Xeon).", "ωB97X-D3(BJ) relaxations and vibrations, and single points in four functionals, in PySCF (6 atoms): 1,621 s on 16 vCPUs (AMD EPYC).", "ωB97X-D3(BJ) relaxations and vibrations, and single points in four functionals, in PySCF, 2 runs (5 to 8 atoms): 37 to 60 s each on 4 vCPUs (AMD EPYC).", "ωB97X-D3(BJ) relaxations and vibrations, and single points in four functionals, in PySCF (9 atoms): 1,080 s on 8 vCPUs (AMD EPYC).", "search for a reaction's path, with the learned potential OrbMol-v2, 2 runs (14 atoms): 303 to 635 s each on 16 vCPUs (AMD EPYC).", "ωB97X-D3(BJ) saddle search and vibrations, and single points in four functionals, in PySCF (14 atoms): 18,216 s on 16 vCPUs (Intel Xeon).", "ωB97X-V saddle search and vibrations, and single points in four functionals, in PySCF (14 atoms): 26,737 s on 32 vCPUs (Intel Xeon).", "CCSD(T) in a triple-zeta basis, and MP2 in that and a quadruple-zeta one, in PySCF, 2 runs (6 to 9 atoms): 2,445 to 7,003 s each on 16 vCPUs (AMD EPYC, Intel Xeon).", "CCSD(T) in a triple-zeta basis, and MP2 in that and a quadruple-zeta one, in PySCF, 2 runs (5 to 8 atoms): 24 to 59 s each on 4 vCPUs (AMD EPYC)."]}